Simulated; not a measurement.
{"material": "P-6m2 InSe(0001) on P4/mmm K₂PdCl₄(100)", "family": "junctions of semiconductors and insulators", "design": {"substrate": "K2PdCl4", "film": "InSe P-6m2", "fit": 1}, "method": "One abrupt interface between two stoichiometric slabs in vacuum, at 0 K, with the film strained to the substrate. Indices are on the axes of each space group's standard setting. Each crystal was relaxed beforehand in r²SCAN+rVV10 in VASP. The learned potential PET-MAD ranked its faces and endings, and with D3 chose the arrangement, and but for magnetic metals and some other magnets set the film's thinning and inner displacements and each slab's far face, which DFT holds as they are. r²SCAN+rVV10 in our DFT code (PAW, 480 eV, dipole correction) relaxed up to 6 Å on each side of the interface, and the same atoms of each slab alone, for up to three pairs of endings. The values are those of the pair with the highest work of separation less the cost of its two cuts, which is the potential's less what the bare slabs gain in DFT. Band edges are those of the unstrained bulk crystals in HSE06, plus any spin–orbit shift from r²SCAN in VASP, lined up by the atoms' potentials in each slab's middle, and followed to the interface along any field there.", "check_against_measurements": {"summary": "The valence offsets were compared with published measurements on 103 pairs, whatever face was measured, and the conduction offsets on 40, many of them derived from measured gaps. They were 0.91 and 0.93 eV off (root mean square). Half of the valence offsets were within 0.38 eV, but 19 missed by over 1 eV, and the worst by 3.9 eV. Sorted afterwards, those with a face that is said to be made neutral by a partly filled plane, or with a warning of a field, did no better than predicting no change, and those with a gap of over 6 eV were about 1.2 eV off. The work and the dipole are unchecked. About a fifth of the library was added after this comparison: most of its magnets, ordered alloys and semimetals, every crystal of over 24 atoms, and those with Pr, Nd or a noble gas.", "properties": {"valence offset": {"bar": "missed, with a mean error in a change of 0.92 eV, against a bar of 0.35 and 1.76 for predicting no change", "least_change_taken_as_resolved": "0.95 eV"}, "conduction offset": {"bar": "missed, with a mean error in a change of 0.70 eV, against a bar of 0.35 and 1.42 for predicting no change", "least_change_taken_as_resolved": "0.95 eV"}}}, "warnings": ["Nothing tests how far the two crystals would react in time, or whether this interface could be grown. Other faces, endings or oxygen contents can give very different values."], "caution": "Some of these results are doubtful; see the notes after them.", "substrate": {"formula": "K2PdCl4", "space_group": "P4/mmm", "lattice_lengths_A": [7.004, 7.004, 4.011], "face": "(100)", "cells_in_the_ending": 2, "outer_planes_before_relaxing": "K, Cl₄ at 1.9 Å", "on_the_relaxed_bare_face": "each element's outermost atom lies at a depth of 0.0 Å for K, 1.5 Å for Cl and 3.1 Å for Pd", "hse06_gap_eV": 3.05, "r2scan_rvv10_gap_without_spin_orbit_coupling_eV": 1.65, "spin_orbit_coupling_included": true, "bare_ionisation_energy_eV": 5.46, "bare_electron_affinity_eV": 2.41}, "film": {"formula": "InSe", "space_group": "P-6m2", "lattice_lengths_A": [4.026, 4.026, 16.891], "face": "(0001)", "cells_in_the_ending": 1, "outer_planes_before_relaxing": "Se, In at 1.3 Å", "on_the_relaxed_bare_face": "each element's outermost atom lies at a depth of 0.0 Å for Se and 1.3 Å for In", "note": "The lattice lengths are the unstrained crystal's, and the bare levels the strained film's.", "hse06_gap_eV": 1.1, "r2scan_rvv10_gap_without_spin_orbit_coupling_eV": 0.79, "spin_orbit_coupling_included": true, "bare_ionisation_energy_eV": 5.66, "bare_electron_affinity_eV": 4.56}, "fit": "4 cells of InSe(0001) on 2 of K₂PdCl₄(100), with [10-10] along [010], in 56.2 Å² and 106 atoms; the film is strained by +0.4% and −0.4% in the plane and +0.1% along its normal", "values": {"valence_offset_eV": 0.47, "conduction_offset_eV": -1.48, "work_of_separation_J_per_m2": 0.16, "shortest_distance_across_A": 3.38, "interface_dipole_eV": 0.67, "alignment": "straddling (type I), with the lower conduction edge in InSe and the higher valence edge in InSe"}, "standard_errors": {}, "definitions": {"valence_offset_eV": "The film's valence edge less the substrate's.", "conduction_offset_eV": "The film's conduction edge less the substrate's.", "work_of_separation_J_per_m2": "The energy to part the interface into two relaxed slabs, with the film still strained.", "shortest_distance_across_A": "The shortest distance between an atom of the substrate and one of the film.", "interface_dipole_eV": "How far joining raises the film's levels against the substrate's, from where a common vacuum level puts them."}, "search": ["the learned potential PET-MAD, with D3's dispersion, relaxed 32 placings, and has a work of separation of 0.20 J/m² for this one", "K₂PdCl₄(100) is made neutral by a partly filled outer plane, and ends, before relaxing and in 2 cells of its face, in K, Cl₄ at 1.9 Å", "InSe ends, before relaxing and in one cell of its face, in Se, In at 1.3 Å"], "other_endings": [], "bonding": "shortest distance across 3.38 Å (Se–K, the film's atom first); contacts within 1.17 times their covalent radii and 0.7 Å of both atoms' shortest: Se–K 5.3 per nm² at 3.38–3.56 Å", "structure": {"cell_A": [[0.0, 7.004, 0.0], [-8.022, 0.0, 0.0], [0.0, 0.0, 67.2]], "symbols": "K Cl Cl Cl Cl K Pd K Pd Cl Cl Cl Cl K K Cl Cl Cl Cl K Pd K Pd Cl Cl Cl Cl K K Cl Cl Cl Cl K Pd K Pd Cl Cl Cl Cl K Se In In Se Se In In Se Se In In Se Se In In Se Se In In Se Se In In Se Se In In Se Se In In Se Se In In Se Se In In Se Se In In Se Se In In Se Se In In Se Se In In Se Se In In Se Se In In Se", "substrate_atoms": 42, "positions_from_the_learned_potential_A": [[-2.01, 0.0, 6.97], [-0.01, 5.35, 8.46], [-0.0, 1.66, 8.46], [-4.02, 5.35, 8.46], [-4.01, 1.66, 8.46], [-2.01, 3.51, 10.16], [-8.01, 0.0, 10.09], [-6.02, 3.5, 10.08], [-4.02, 0.0, 10.09], [-8.01, 1.64, 11.73], [-8.01, 5.37, 11.73], [-4.03, 1.64, 11.73], [-4.03, 5.37, 11.73], [-2.01, 0.0, 13.58], [-6.02, 0.0, 13.58], [0.0, 5.37, 15.45], [0.0, 1.64, 15.45], [-4.01, 5.37, 15.45], [-4.01, 1.64, 15.45], [-2.01, 3.5, 17.09], [0.0, 0.0, 17.09], [-6.02, 3.5, 17.09], [-4.01, 0.0, 17.09], [0.0, 1.64, 18.72], [0.0, 5.37, 18.72], [-4.01, 1.64, 18.72], [-4.01, 5.37, 18.72], [-2.01, 0.0, 20.59], [-6.02, 0.0, 20.59], [-0.01, 5.35, 22.43], [-0.0, 1.63, 22.44], [-4.01, 5.36, 22.42], [-3.99, 1.63, 22.44], [-1.98, 3.49, 24.09], [-0.03, 6.99, 24.08], [-6.01, 3.48, 24.06], [-3.95, 6.98, 24.07], [-0.04, 1.63, 25.72], [-0.02, 5.32, 25.7], [-3.92, 1.63, 25.71], [-3.96, 5.32, 25.68], [-5.98, 0.0, 27.08], [-5.95, 4.84, 60.23], [-5.95, 0.16, 58.96], [-5.96, 0.15, 56.17], [-5.96, 4.83, 54.9], [-7.96, 6.0, 51.77], [-5.95, 4.83, 50.5], [-5.96, 4.83, 47.71], [-7.96, 6.0, 46.44], [-5.96, 4.83, 43.31], [-5.96, 0.15, 42.04], [-5.96, 0.15, 39.25], [-5.96, 4.83, 37.99], [-7.96, 6.0, 34.85], [-5.95, 4.82, 33.6], [-5.95, 4.84, 30.82], [-7.97, 6.0, 29.55], [-1.94, 4.84, 60.23], [-1.94, 0.16, 58.96], [-1.95, 0.15, 56.17], [-1.95, 4.83, 54.9], [-3.95, 6.0, 51.77], [-1.94, 4.83, 50.5], [-1.95, 4.83, 47.71], [-3.95, 6.0, 46.44], [-1.94, 4.83, 43.31], [-1.94, 0.15, 42.04], [-1.95, 0.15, 39.25], [-1.95, 4.83, 37.99], [-3.95, 6.0, 34.85], [-1.94, 4.82, 33.59], [-1.94, 4.78, 30.79], [-3.94, 6.01, 29.55], [-7.96, 1.33, 60.23], [-7.96, 3.66, 58.96], [-7.96, 3.65, 56.17], [-7.96, 1.33, 54.9], [-1.94, 2.5, 51.77], [-7.96, 1.32, 50.5], [-7.96, 1.32, 47.71], [-1.95, 2.5, 46.44], [-7.96, 1.33, 43.31], [-7.96, 3.65, 42.04], [-7.96, 3.65, 39.25], [-7.96, 1.33, 37.99], [-1.94, 2.5, 34.85], [-7.96, 1.33, 33.58], [-7.98, 1.36, 30.78], [-1.94, 2.5, 29.45], [-3.95, 1.33, 60.23], [-3.95, 3.66, 58.96], [-3.95, 3.65, 56.17], [-3.95, 1.33, 54.9], [-5.95, 2.5, 51.77], [-3.95, 1.32, 50.5], [-3.95, 1.32, 47.71], [-5.96, 2.5, 46.44], [-3.95, 1.33, 43.31], [-3.95, 3.65, 42.04], [-3.95, 3.65, 39.25], [-3.95, 1.33, 37.99], [-5.95, 2.5, 34.85], [-3.95, 1.33, 33.58], [-3.92, 1.36, 30.78], [-5.95, 2.52, 29.51]], "relaxed_positions_A": [[-2.01, 0.0, 6.97], [-0.01, 5.35, 8.46], [-0.0, 1.66, 8.46], [-4.02, 5.35, 8.46], [-4.01, 1.66, 8.46], [-2.01, 3.51, 10.16], [-8.01, 0.0, 10.09], [-6.02, 3.5, 10.08], [-4.02, 0.0, 10.09], [-8.01, 1.64, 11.73], [-8.01, 5.37, 11.73], [-4.03, 1.64, 11.73], [-4.03, 5.37, 11.73], [-2.01, 0.0, 13.58], [-6.02, 0.0, 13.58], [0.0, 5.37, 15.45], [0.0, 1.64, 15.45], [-4.01, 5.37, 15.45], [-4.01, 1.64, 15.45], [-2.01, 3.5, 17.09], [0.0, 0.0, 17.09], [-6.02, 3.5, 17.09], [-4.01, 0.0, 17.09], [0.0, 1.64, 18.72], [0.0, 5.37, 18.72], [-4.01, 1.64, 18.72], [-4.01, 5.37, 18.72], [-2.01, 0.0, 20.59], [-6.02, 0.0, 20.59], [0.01, 5.36, 22.45], [0.0, 1.62, 22.46], [-4.01, 5.36, 22.44], [-4.0, 1.62, 22.46], [-1.99, 3.49, 24.04], [-0.04, 6.99, 24.1], [-6.0, 3.48, 24.08], [-3.94, 6.99, 24.09], [-0.07, 1.64, 25.73], [-0.05, 5.32, 25.71], [-3.9, 1.64, 25.73], [-3.92, 5.31, 25.7], [-5.99, -0.0, 27.0], [-5.95, 4.84, 60.21], [-5.95, 0.16, 58.94], [-5.96, 0.16, 56.15], [-5.96, 4.83, 54.89], [-7.96, 6.0, 51.75], [-5.96, 4.83, 50.48], [-5.96, 4.83, 47.7], [-7.96, 6.0, 46.43], [-5.96, 4.83, 43.29], [-5.96, 0.16, 42.03], [-5.96, 0.16, 39.24], [-5.96, 4.83, 37.97], [-7.96, 6.0, 34.84], [-5.95, 4.83, 33.58], [-5.95, 4.84, 30.81], [-7.97, 6.0, 29.56], [-1.94, 4.84, 60.21], [-1.94, 0.16, 58.94], [-1.95, 0.16, 56.15], [-1.95, 4.83, 54.89], [-3.95, 6.0, 51.75], [-1.94, 4.83, 50.48], [-1.95, 4.83, 47.7], [-3.95, 6.0, 46.43], [-1.94, 4.83, 43.29], [-1.95, 0.16, 42.03], [-1.95, 0.16, 39.24], [-1.95, 4.83, 37.97], [-3.95, 6.0, 34.84], [-1.94, 4.83, 33.57], [-1.95, 4.78, 30.78], [-3.94, 6.0, 29.55], [-7.96, 1.34, 60.21], [-7.96, 3.66, 58.94], [-7.96, 3.66, 56.15], [-7.96, 1.33, 54.89], [-1.94, 2.5, 51.75], [-7.96, 1.33, 50.48], [-7.96, 1.33, 47.7], [-1.95, 2.5, 46.43], [-7.96, 1.33, 43.29], [-7.96, 3.66, 42.03], [-7.96, 3.66, 39.24], [-7.96, 1.33, 37.97], [-1.94, 2.5, 34.84], [-7.96, 1.33, 33.57], [-7.98, 1.35, 30.78], [-1.94, 2.5, 29.46], [-3.95, 1.34, 60.21], [-3.95, 3.66, 58.94], [-3.95, 3.66, 56.15], [-3.95, 1.33, 54.89], [-5.96, 2.5, 51.75], [-3.95, 1.33, 50.48], [-3.95, 1.33, 47.7], [-5.96, 2.5, 46.43], [-3.95, 1.33, 43.29], [-3.95, 3.66, 42.03], [-3.95, 3.66, 39.24], [-3.95, 1.33, 37.97], [-5.96, 2.5, 34.84], [-3.95, 1.33, 33.57], [-3.93, 1.35, 30.78], [-5.96, 2.51, 29.52]], "largest_force_eV_per_A": 0.035}, "notes_on_the_results": {"warnings": ["K₂PdCl₄'s bare levels, and so the dipole, are those of its partly filled plane, and may be far from a real surface's. So may the line-up, where the crystals hardly bond."]}, "run_times": ["structure search with the learned potential PET-MAD and D3 (106 atoms): 89 s on 16 vCPUs (Intel Xeon).", "r²SCAN+rVV10 potentials and edges of a bulk crystal in our DFT code, 2 runs (7 to 8 atoms): 6 to 7 s each on 16 vCPUs (AMD EPYC, Intel Xeon).", "HSE06 band edges of a bulk crystal in our DFT code, 2 runs (7 to 8 atoms): 6 to 10 s each on 16 vCPUs (AMD EPYC).", "r²SCAN+rVV10 relaxation of a slab in our DFT code, 3 runs (42 to 106 atoms): 22 to 189 s each on 16 vCPUs (Intel Xeon).", "r²SCAN+rVV10 single point of a slab in our DFT code, 3 runs (42 to 106 atoms): 44 to 418 s each on 16 vCPUs (Intel Xeon)."]}